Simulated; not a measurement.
{"material": "Pm-3m SrZrO₃(110) on Pbam Pb₃O₄(100)", "family": "junctions of semiconductors and insulators", "design": {"substrate": "Pb3O4", "film": "SrZrO3 Pm-3m", "fit": 1}, "method": "One abrupt interface between two stoichiometric slabs in vacuum, at 0 K, with the film strained to the substrate. Indices are on the axes of each space group's standard setting. Each crystal was relaxed beforehand in r²SCAN+rVV10 in VASP. The learned potential PET-MAD ranked its faces and endings, and with D3 chose the arrangement, and but for magnetic metals and some other magnets set the film's thinning and inner displacements and each slab's far face, which DFT holds as they are. r²SCAN+rVV10 in our DFT code (PAW, 480 eV, dipole correction) relaxed up to 6 Å on each side of the interface, and the same atoms of each slab alone, for up to three pairs of endings. The values are those of the pair with the highest work of separation less the cost of its two cuts, which is the potential's less what the bare slabs gain in DFT. Band edges are those of the unstrained bulk crystals in HSE06, plus any spin–orbit shift from r²SCAN in VASP, lined up by the atoms' potentials in each slab's middle, and followed to the interface along any field there.", "check_against_measurements": {"summary": "The valence offsets were compared with published measurements on 103 pairs, whatever face was measured, and the conduction offsets on 40, many of them derived from measured gaps. They were 0.91 and 0.93 eV off (root mean square). Half of the valence offsets were within 0.38 eV, but 19 missed by over 1 eV, and the worst by 3.9 eV. Sorted afterwards, those with a face that is said to be made neutral by a partly filled plane, or with a warning of a field, did no better than predicting no change, and those with a gap of over 6 eV were about 1.2 eV off. The work and the dipole are unchecked. About a fifth of the library was added after this comparison: most of its magnets, ordered alloys and semimetals, every crystal of over 24 atoms, and those with Pr, Nd or a noble gas.", "properties": {"valence offset": {"bar": "missed, with a mean error in a change of 0.92 eV, against a bar of 0.35 and 1.76 for predicting no change", "least_change_taken_as_resolved": "0.95 eV"}, "conduction offset": {"bar": "missed, with a mean error in a change of 0.70 eV, against a bar of 0.35 and 1.42 for predicting no change", "least_change_taken_as_resolved": "0.95 eV"}}}, "warnings": ["Nothing tests how far the two crystals would react in time, or whether this interface could be grown. Other faces, endings or oxygen contents can give very different values."], "caution": "Some of these results are doubtful; see the notes after them.", "substrate": {"formula": "Pb3O4", "space_group": "Pbam", "lattice_lengths_A": [6.808, 9.883, 3.439], "face": "(100)", "cells_in_the_ending": 1, "outer_planes_before_relaxing": "O₂, Pb₃ at 1.1 Å, O₂ at 2.2 Å", "on_the_relaxed_bare_face": "each element's outermost atom lies at a depth of 0.0 Å for O and 0.9 Å for Pb", "hse06_gap_eV": 1.74, "r2scan_rvv10_gap_without_spin_orbit_coupling_eV": 1.23, "spin_orbit_coupling_included": true, "bare_ionisation_energy_eV": 6.45, "bare_electron_affinity_eV": 4.7}, "film": {"formula": "SrZrO3", "space_group": "Pm-3m", "lattice_lengths_A": [4.14, 4.14, 4.14], "face": "(110)", "cells_in_the_ending": 1, "outer_planes_before_relaxing": "O, SrZrO at 1.5 Å, O₂ at 2.9 Å (the cut goes through a plane of O₂, and leaves it partly filled, with O)", "on_the_relaxed_bare_face": "each element's outermost atom lies at a depth of 0.0 Å for O, 0.9 Å for Zr and 0.9 Å for Sr", "note": "The lattice lengths are the unstrained crystal's, and the bare levels the strained film's.", "hse06_gap_eV": 4.85, "r2scan_rvv10_gap_without_spin_orbit_coupling_eV": 3.9, "spin_orbit_coupling_included": true, "bare_ionisation_energy_eV": 7.32, "bare_electron_affinity_eV": 2.47}, "fit": "3 cells of SrZrO₃(110) on 2 of Pb₃O₄(100), with [1-11] along [001], in 68.0 Å² and 203 atoms; the film is strained by −2.5% and −4.1% in the plane and +2.6% along its normal", "values": {"valence_offset_eV": -1.19, "conduction_offset_eV": 1.92, "work_of_separation_J_per_m2": 1.29, "shortest_distance_across_A": 2.11, "interface_dipole_eV": -0.31, "alignment": "straddling (type I), with the lower conduction edge in Pb₃O₄ and the higher valence edge in Pb₃O₄"}, "standard_errors": {}, "definitions": {"valence_offset_eV": "The film's valence edge less the substrate's.", "conduction_offset_eV": "The film's conduction edge less the substrate's.", "work_of_separation_J_per_m2": "The energy to part the interface into two relaxed slabs, with the film still strained.", "shortest_distance_across_A": "The shortest distance between an atom of the substrate and one of the film.", "interface_dipole_eV": "How far joining raises the film's levels against the substrate's, from where a common vacuum level puts them."}, "search": ["the learned potential PET-MAD, with D3's dispersion, relaxed 32 placings, and has a work of separation of 1.35 J/m² for this one", "Pb₃O₄ ends, before relaxing and in one cell of its face, in O₂, Pb₃ at 1.1 Å, O₂ at 2.2 Å", "SrZrO₃ ends, before relaxing and in one cell of its face, in O, SrZrO at 1.5 Å, O₂ at 2.9 Å (the cut goes through a plane of O₂, and leaves it partly filled, with O)"], "other_endings": [], "bonding": "shortest distance across 2.11 Å (Zr–O, the film's atom first); contacts within 1.17 times their covalent radii and 0.7 Å of both atoms' shortest: Zr–O 2.9 per nm² at 2.11–2.16 Å, O–Pb 2.9 per nm² at 2.17–2.27 Å, Sr–O 2.9 per nm² at 2.47–2.59 Å, Sr–Pb 1.5 per nm² at 3.76 Å", "structure": {"cell_A": [[6.878, 0.0, 0.0], [0.0, 9.883, 0.0], [0.0, 0.0, 57.6]], "symbols": "O O Pb Pb Pb O O O O Pb Pb Pb O O O O Pb Pb Pb O O O O Pb Pb Pb O O O O Pb Pb Pb O O O O Pb Pb Pb O O O O Pb Pb Pb O O O O Pb Pb Pb O O O O Pb Pb Pb O O O O Pb Pb Pb O O O O Pb Pb Pb O O O O Pb Pb Pb O O O O Pb Pb Pb O O O O Pb Pb Pb O O O Sr Zr O O O Sr Zr O O O Sr Zr O O O Sr Zr O O O Sr Zr O O O Sr Zr O O O Sr Zr O O O Sr Zr O O O Sr Zr O O O Sr Zr O O O Sr Zr O O O Sr Zr O O O Sr Zr O O O Sr Zr O O O Sr Zr O O O Sr Zr O O O Sr Zr O O O Sr Zr O O O Sr Zr O O O Sr Zr O O O Sr Zr O O", "substrate_atoms": 98, "positions_from_the_learned_potential_A": [[1.72, 1.01, 6.99], [0.0, 8.01, 7.02], [1.72, 3.1, 8.04], [0.0, 0.05, 7.91], [1.72, 6.94, 8.0], [0.0, 1.98, 9.04], [1.72, 8.99, 9.08], [1.72, 4.05, 10.28], [6.88, 6.85, 10.37], [1.72, 1.83, 11.37], [0.0, 4.95, 11.4], [1.72, 8.05, 11.4], [0.0, 3.03, 12.4], [1.72, 5.83, 12.5], [1.72, 0.89, 13.69], [0.0, 7.97, 13.78], [1.72, 3.09, 14.74], [0.0, 0.0, 14.79], [1.72, 6.79, 14.85], [0.0, 1.91, 15.8], [1.72, 8.99, 15.9], [1.72, 4.05, 17.09], [0.0, 6.85, 17.19], [1.72, 1.85, 18.14], [0.0, 4.94, 18.2], [1.72, 8.04, 18.25], [0.0, 3.03, 19.21], [1.72, 5.83, 19.3], [1.72, 0.89, 20.49], [0.0, 7.97, 20.59], [1.72, 3.09, 21.55], [0.0, 0.0, 21.6], [1.72, 6.79, 21.65], [0.0, 1.91, 22.61], [1.72, 8.99, 22.71], [1.72, 4.05, 23.9], [0.0, 6.85, 23.99], [1.75, 1.89, 25.02], [0.0, 4.95, 25.01], [1.72, 8.05, 25.05], [6.86, 3.0, 25.96], [1.73, 5.82, 26.14], [1.66, 0.89, 27.5], [0.0, 7.89, 27.3], [1.49, 3.16, 28.57], [6.84, 9.84, 28.32], [1.6, 6.8, 28.44], [6.57, 1.73, 29.6], [1.18, 8.76, 29.81], [5.16, 1.01, 6.99], [3.44, 8.01, 7.02], [5.16, 3.1, 8.04], [3.44, 0.05, 7.91], [5.16, 6.94, 8.0], [3.44, 1.98, 9.04], [5.16, 8.99, 9.08], [5.16, 4.05, 10.28], [3.44, 6.85, 10.37], [5.16, 1.83, 11.37], [3.44, 4.95, 11.4], [5.16, 8.05, 11.4], [3.44, 3.03, 12.4], [5.16, 5.83, 12.5], [5.16, 0.89, 13.69], [3.44, 7.97, 13.78], [5.16, 3.09, 14.74], [3.44, 0.0, 14.79], [5.16, 6.79, 14.85], [3.44, 1.91, 15.8], [5.16, 8.99, 15.9], [5.16, 4.05, 17.09], [3.44, 6.85, 17.19], [5.16, 1.85, 18.14], [3.44, 4.94, 18.2], [5.16, 8.04, 18.25], [3.44, 3.03, 19.21], [5.16, 5.83, 19.3], [5.16, 0.89, 20.49], [3.44, 7.97, 20.59], [5.16, 3.09, 21.55], [3.44, 0.0, 21.6], [5.16, 6.79, 21.65], [3.44, 1.91, 22.61], [5.16, 8.99, 22.71], [5.16, 4.05, 23.9], [3.44, 6.85, 23.99], [5.15, 1.84, 24.87], [3.44, 4.95, 25.0], [5.17, 8.05, 24.99], [3.47, 3.07, 26.06], [5.15, 5.82, 26.08], [5.11, 0.96, 27.3], [3.18, 8.11, 27.59], [5.11, 3.11, 28.17], [3.46, 0.12, 28.61], [5.07, 6.79, 28.4], [3.38, 2.23, 29.21], [5.23, 8.88, 29.26], [1.31, 3.37, 50.61], [3.29, 2.32, 49.68], [6.79, 2.38, 49.73], [5.26, 3.76, 50.04], [5.33, 1.32, 48.42], [0.62, 2.91, 47.94], [5.55, 3.98, 46.55], [4.36, 0.64, 46.78], [3.13, 2.23, 46.72], [0.9, 3.1, 45.22], [5.48, 1.45, 45.22], [3.19, 2.27, 43.72], [6.63, 2.27, 43.72], [5.48, 3.92, 43.72], [5.48, 1.45, 42.22], [0.9, 3.1, 42.22], [5.48, 3.92, 40.72], [4.34, 0.63, 40.72], [3.19, 2.27, 40.72], [0.9, 3.1, 39.22], [5.48, 1.45, 39.22], [3.19, 2.27, 37.72], [6.63, 2.27, 37.72], [5.48, 3.92, 37.72], [5.48, 1.45, 36.22], [0.9, 3.1, 36.22], [5.4, 3.92, 34.84], [4.33, 0.59, 34.63], [3.0, 2.14, 34.58], [0.46, 3.38, 33.4], [5.36, 1.42, 33.04], [3.23, 2.29, 31.79], [6.74, 2.42, 31.62], [5.18, 3.76, 31.27], [1.34, 3.57, 30.82], [3.6, 0.08, 50.61], [5.58, 8.91, 49.68], [2.21, 8.97, 49.73], [0.68, 0.46, 50.04], [0.75, 7.9, 48.42], [2.91, 9.5, 47.94], [0.96, 0.69, 46.55], [6.66, 7.23, 46.78], [5.43, 8.82, 46.72], [3.19, 9.69, 45.22], [0.9, 8.04, 45.22], [5.48, 8.86, 43.72], [2.04, 8.86, 43.72], [0.9, 0.63, 43.72], [0.9, 8.04, 42.22], [3.19, 9.69, 42.22], [0.9, 0.63, 40.72], [6.63, 7.22, 40.72], [5.48, 8.86, 40.72], [3.19, 9.69, 39.22], [0.9, 8.04, 39.22], [5.48, 8.86, 37.72], [2.04, 8.86, 37.72], [0.9, 0.63, 37.72], [0.9, 8.04, 36.22], [3.19, 9.69, 36.22], [0.87, 0.63, 34.71], [6.64, 7.24, 34.7], [5.62, 8.95, 34.89], [3.25, 9.21, 33.41], [0.71, 7.99, 33.02], [5.57, 8.91, 31.68], [2.09, 8.89, 31.68], [1.02, 0.76, 32.11], [3.52, 0.08, 30.79], [5.89, 6.67, 50.61], [1.0, 5.62, 49.68], [4.5, 5.68, 49.73], [2.97, 7.05, 50.04], [3.04, 4.61, 48.42], [5.2, 6.2, 47.94], [3.25, 7.28, 46.55], [2.07, 3.94, 46.78], [0.84, 5.52, 46.72], [5.48, 6.39, 45.22], [3.19, 4.74, 45.22], [0.9, 5.57, 43.72], [4.34, 5.57, 43.72], [3.19, 7.22, 43.72], [3.19, 4.74, 42.22], [5.48, 6.39, 42.22], [3.19, 7.22, 40.72], [2.04, 3.92, 40.72], [0.9, 5.57, 40.72], [5.48, 6.39, 39.22], [3.19, 4.74, 39.22], [0.9, 5.57, 37.72], [4.34, 5.57, 37.72], [3.19, 7.22, 37.72], [3.19, 4.74, 36.22], [5.48, 6.39, 36.22], [3.21, 7.21, 34.91], [1.99, 3.92, 34.67], [1.12, 5.75, 34.75], [5.31, 6.19, 33.49], [3.19, 4.57, 33.14], [0.94, 5.62, 32.0], [4.46, 5.61, 31.77], [2.97, 6.95, 31.39], [5.9, 6.55, 30.79]], "relaxed_positions_A": [[1.72, 1.01, 6.99], [0.0, 8.01, 7.02], [1.72, 3.1, 8.04], [0.0, 0.05, 7.91], [1.72, 6.94, 8.0], [0.0, 1.98, 9.04], [1.72, 8.99, 9.08], [1.72, 4.05, 10.28], [6.88, 6.85, 10.37], [1.72, 1.83, 11.37], [0.0, 4.95, 11.4], [1.72, 8.05, 11.4], [0.0, 3.03, 12.4], [1.72, 5.83, 12.5], [1.72, 0.89, 13.69], [0.0, 7.97, 13.78], [1.72, 3.09, 14.74], [0.0, 0.0, 14.79], [1.72, 6.79, 14.85], [0.0, 1.91, 15.8], [1.72, 8.99, 15.9], [1.72, 4.05, 17.09], [0.0, 6.85, 17.19], [1.72, 1.85, 18.14], [0.0, 4.94, 18.2], [1.72, 8.04, 18.25], [0.0, 3.03, 19.21], [1.72, 5.83, 19.3], [1.72, 0.89, 20.49], [0.0, 7.97, 20.59], [1.72, 3.09, 21.55], [0.0, 0.0, 21.6], [1.72, 6.79, 21.65], [0.0, 1.91, 22.61], [1.72, 8.99, 22.71], [1.72, 4.05, 23.9], [0.0, 6.85, 23.99], [1.74, 1.89, 25.03], [0.0, 4.95, 25.0], [1.72, 8.03, 25.1], [6.85, 3.01, 25.96], [1.73, 5.84, 26.11], [1.66, 0.9, 27.51], [-0.01, 7.9, 27.31], [1.48, 3.18, 28.57], [6.82, 9.86, 28.32], [1.6, 6.84, 28.5], [6.55, 1.74, 29.6], [1.22, 8.78, 29.78], [5.16, 1.01, 6.99], [3.44, 8.01, 7.02], [5.16, 3.1, 8.04], [3.44, 0.05, 7.91], [5.16, 6.94, 8.0], [3.44, 1.98, 9.04], [5.16, 8.99, 9.08], [5.16, 4.05, 10.28], [3.44, 6.85, 10.37], [5.16, 1.83, 11.37], [3.44, 4.95, 11.4], [5.16, 8.05, 11.4], [3.44, 3.03, 12.4], [5.16, 5.83, 12.5], [5.16, 0.89, 13.69], [3.44, 7.97, 13.78], [5.16, 3.09, 14.74], [3.44, 0.0, 14.79], [5.16, 6.79, 14.85], [3.44, 1.91, 15.8], [5.16, 8.99, 15.9], [5.16, 4.05, 17.09], [3.44, 6.85, 17.19], [5.16, 1.85, 18.14], [3.44, 4.94, 18.2], [5.16, 8.04, 18.25], [3.44, 3.03, 19.21], [5.16, 5.83, 19.3], [5.16, 0.89, 20.49], [3.44, 7.97, 20.59], [5.16, 3.09, 21.55], [3.44, 0.0, 21.6], [5.16, 6.79, 21.65], [3.44, 1.91, 22.61], [5.16, 8.99, 22.71], [5.16, 4.05, 23.9], [3.44, 6.85, 23.99], [5.14, 1.85, 24.89], [3.44, 4.95, 25.0], [5.17, 8.02, 25.03], [3.47, 3.07, 26.04], [5.15, 5.83, 26.06], [5.09, 0.96, 27.31], [3.18, 8.13, 27.6], [5.11, 3.11, 28.21], [3.44, 0.12, 28.64], [5.06, 6.81, 28.44], [3.37, 2.24, 29.22], [5.22, 8.88, 29.28], [1.31, 3.39, 50.6], [3.29, 2.34, 49.67], [6.79, 2.4, 49.72], [5.26, 3.77, 50.03], [5.33, 1.33, 48.41], [0.62, 2.92, 47.93], [5.55, 4.0, 46.54], [4.36, 0.66, 46.77], [3.13, 2.24, 46.72], [0.9, 3.11, 45.22], [5.48, 1.46, 45.22], [3.19, 2.29, 43.71], [6.63, 2.29, 43.71], [5.48, 3.93, 43.71], [5.48, 1.46, 42.21], [0.9, 3.11, 42.21], [5.48, 3.93, 40.71], [4.34, 0.64, 40.71], [3.19, 2.29, 40.71], [0.9, 3.11, 39.21], [5.48, 1.46, 39.21], [3.19, 2.29, 37.71], [6.63, 2.29, 37.71], [5.48, 3.93, 37.71], [5.48, 1.46, 36.21], [0.9, 3.11, 36.21], [5.41, 3.93, 34.85], [4.33, 0.61, 34.64], [3.0, 2.15, 34.56], [0.46, 3.4, 33.38], [5.35, 1.46, 33.03], [3.23, 2.31, 31.8], [6.72, 2.43, 31.64], [5.17, 3.78, 31.23], [1.33, 3.57, 30.81], [3.6, 0.09, 50.6], [5.58, 8.92, 49.67], [2.21, 8.99, 49.72], [0.68, 0.48, 50.03], [0.75, 7.92, 48.41], [2.91, 9.51, 47.93], [0.96, 0.7, 46.54], [6.66, 7.24, 46.77], [5.43, 8.83, 46.72], [3.19, 9.7, 45.22], [0.9, 8.05, 45.22], [5.48, 8.88, 43.71], [2.04, 8.88, 43.71], [0.9, 0.64, 43.71], [0.9, 8.05, 42.21], [3.19, 9.7, 42.21], [0.9, 0.64, 40.71], [6.63, 7.23, 40.71], [5.48, 8.88, 40.71], [3.19, 9.7, 39.21], [0.9, 8.05, 39.21], [5.48, 8.88, 37.71], [2.04, 8.88, 37.71], [0.9, 0.64, 37.71], [0.9, 8.05, 36.21], [3.19, 9.7, 36.21], [0.87, 0.64, 34.73], [6.64, 7.25, 34.71], [5.65, 8.98, 34.81], [3.27, 9.22, 33.39], [0.73, 7.98, 33.01], [5.57, 8.93, 31.73], [2.09, 8.9, 31.7], [1.0, 0.76, 32.09], [3.53, 0.11, 30.81], [5.89, 6.68, 50.6], [1.0, 5.63, 49.67], [4.5, 5.69, 49.72], [2.97, 7.06, 50.03], [3.04, 4.62, 48.41], [5.21, 6.22, 47.93], [3.25, 7.29, 46.54], [2.07, 3.95, 46.77], [0.84, 5.54, 46.72], [5.48, 6.41, 45.22], [3.19, 4.76, 45.22], [0.9, 5.58, 43.71], [4.34, 5.58, 43.71], [3.19, 7.23, 43.71], [3.19, 4.76, 42.21], [5.48, 6.41, 42.21], [3.19, 7.23, 40.71], [2.04, 3.93, 40.71], [0.9, 5.58, 40.71], [5.48, 6.41, 39.21], [3.19, 4.76, 39.21], [0.9, 5.58, 37.71], [4.34, 5.58, 37.71], [3.19, 7.23, 37.71], [3.19, 4.76, 36.21], [5.48, 6.41, 36.21], [3.21, 7.22, 34.92], [2.0, 3.93, 34.68], [1.12, 5.76, 34.73], [5.32, 6.2, 33.47], [3.19, 4.59, 33.13], [0.95, 5.63, 32.0], [4.46, 5.62, 31.76], [2.96, 6.95, 31.34], [5.91, 6.57, 30.78]], "largest_force_eV_per_A": 0.034}, "notes_on_the_results": {"warnings": ["In the slab of SrZrO₃, the elements' potentials have shifted from the bulk's by amounts that differ by 0.38 eV, and their mean places its edges.", "SrZrO₃'s bare levels, and so the dipole, are those of its partly filled plane, and may be far from a real surface's. So may the line-up, where the crystals hardly bond."]}, "run_times": ["structure search with the learned potential PET-MAD and D3 (203 atoms): 756 s on 16 vCPUs (AMD EPYC).", "r²SCAN+rVV10 potentials and edges of a bulk crystal in our DFT code, 2 runs (5 to 14 atoms): 4 to 8 s each on 16 vCPUs (AMD EPYC).", "HSE06 band edges of a bulk crystal in our DFT code, 2 runs (5 to 14 atoms): 7 to 11 s each on 16 vCPUs (AMD EPYC, Intel Xeon).", "r²SCAN+rVV10 relaxation of a slab in our DFT code, 3 runs (98 to 203 atoms): 55 to 497 s each on 16 vCPUs (AMD EPYC).", "r²SCAN+rVV10 single point of a slab in our DFT code, 3 runs (98 to 203 atoms): 61 to 266 s each on 16 vCPUs (AMD EPYC)."]}